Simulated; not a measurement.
{"series": "Pairs of F on a site of O with a defect on a site of O in α-Al2O3, at the charge 0", "what_changes": "the partner", "about": "These values are gathered from the members' own records, and the series may have further members that aren't given here. A pair of members is compared in the methods that have both. The methods disagree on it if two put it in opposite orders, each by more than any stated margin, and it's otherwise too close to tell if one is within that margin. Signs are counted likewise. A percentage is null where the mean size is within the margin. Agreement between methods doesn't show that they're right.", "quantities": [{"quantity": "the relaxation volume, in Å³", "methods_and_checks": ["Plane-wave PAW DFT, from supercells' stresses, with each method on its own lattice. Against measurements, and as a share of their mean size, HSE06 missed the volumes of 12 dopants in Si, Ge, GaAs and diamond by 20% on average, the pressure shifts of 16 levels in Si, Ge, GaAs and InP by 19%, and the traceless dipoles of 6 defects in Si and diamond by 26%, with every clear sign right. Most of those levels' shifts are largely the band's own. No other host was checked, and so no oxide or nitride."], "members": [{"member": "C on a site of O", "HSE06": 7.7, "DD-r²SCAN": 7.5, "r²SCAN": 7.7}, {"member": "Cl on a site of O", "HSE06": 18.6, "DD-r²SCAN": 18.2, "r²SCAN": 18.8}, {"member": "F on a site of O", "HSE06": 10.6, "DD-r²SCAN": 9.9, "r²SCAN": 10.4}, {"member": "N on a site of O", "HSE06": 4.0, "DD-r²SCAN": 3.8, "r²SCAN": 3.9}]}]}